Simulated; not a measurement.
{"property": "segregation of a dopant, solute or vacancy to a planar fault", "host": "InAs", "host_structure": "zinc-blende", "fault": "intrinsic stacking fault on (1 1 1)", "guest": "interstitial Cu, at a charge of +1", "series": ["Interstitials at the intrinsic stacking fault on (1 1 1) in zinc-blende InAs"], "definition": "A segregation energy is that of the cell with the guest at a site, less that with it at the reference, 12.6 Å from the fault's middle. A negative one means that the fault binds the guest. The cell has a uniform background of opposite charge, and no free carriers. The record is for this charge alone, which needn't be the stable one. The fault is polar: in r²SCAN an electron's potential energy steps by +0.029 eV across it, as the height rises towards the cation face. So a positive guest lies 0.029 eV higher anywhere below the fault, until free carriers screen the step. Its energies are shifted to count from the crystal on the other side, with the repeated cell's own field taken out. Every method takes r²SCAN's step, so they agree more than they otherwise would. ", "method": "r²SCAN in VASP 6.6.1, with plane waves and PAW, in a fixed periodic cell of 192 sites, in which the faults lie 28 Å apart and the guest 15.0 Å from its images. The learned potential PET-MAD, which knows no charge, relaxed 24 starts, in the empty spheres and bonds near the fault and far from it. r²SCAN relaxed every atom from 20 starts, among them the potential's lowest forms, shaken and without symmetry. It took the PAW files As, In and Cu, and our own optimiser moved the atoms. Any Bader charges are critic2's, on VASP's grid, and any moments are within the PAW spheres. The plane waves had a cutoff of 370 eV, with Gaussian smearing of 0.01 eV, and energies are taken to zero width. The k-mesh was 2×2×1, shifted off Γ. Each final structure was run with and without spin, unless it had closed shells and a gap of over 0.4 eV, and the lower state kept. HSE06 and PBEsol repeated the main sites as single points on r²SCAN's structures, at 370 and 370 eV. The structures were scaled by 0.999 for PBEsol, which brings the pure host to that functional's own volume. HSE06 began from r²SCAN's spin, at the one k-point (¼, ¼, ¼) and with a coarser grid for the orbitals, and its energies add r²SCAN's change from those to its own mesh and grid. There is no spin–orbit coupling, and no vibration or temperature. Neighbours are listed out to 3.24 Å, or to 1.22 times the nearest one's distance if that is more. The clean fault's and the perfect crystal's values are from smaller cells, with their own meshes and cutoffs. VASP's warning BRMIX is harmless where it comes from starting a charged cell with neutral atoms' densities.", "known_errors": "No segregation energy has been checked against a measurement. Wider or longer cells moved ten guests' energies by 0.003 eV (3%) on average, and at most by 0.019. A search with about three times the starts, and harder shakes, changed one of 32 cases drawn at random by over 0.01 eV: an interstitial H, by 0.08. None of those guests had a lone pair. Any checks and tests that are quoted were made in another program, our DFT code, on like cells. On 33 cases in semiconductors, the two programs' segregation energies differed on average by 0.005 eV (2%) in r²SCAN and 0.004 (2%) in HSE06, and at most by 0.04 of 1.5 eV.", "segregation_energy_on_the_lowest_site_found_in_the_fault's_own_layers_eV": {"r2SCAN": -0.021, "HSE06": 0.002, "PBEsol": -0.015}, "agreement": "A method is within 0.01 of zero, so the sign is unsure. They span 0.023, or 182% of their mean size.", "sites": [{"height_ang": -0.34, "segregation_energy_eV": {"r2SCAN": -0.021, "HSE06": 0.002, "PBEsol": -0.015}, "r2SCAN": {"neighbours_ang": "3 As at 2.480, 3 In at 2.764", "bader_charge_e": 0.2, "gap_on_a_mesh_that_misses_the_band_edges_eV": 1.26}}, {"height_ang": 1.8, "segregation_energy_eV": {"r2SCAN": 0.036}, "r2SCAN": {"neighbours_ang": "1 As at 2.438, 2 As at 2.508, 1 In at 2.628, 2 In at 2.729", "bader_charge_e": 0.2, "gap_on_a_mesh_that_misses_the_band_edges_eV": 1.28}}, {"height_ang": 3.21, "segregation_energy_eV": {"r2SCAN": -0.013}, "r2SCAN": {"neighbours_ang": "3 As at 2.482, 3 In at 2.764", "bader_charge_e": 0.2, "gap_on_a_mesh_that_misses_the_band_edges_eV": 1.25}}, {"height_ang": -3.97, "segregation_energy_eV": {"r2SCAN": 0.02}, "r2SCAN": {"neighbours_ang": "3 As at 2.488, 2 In at 2.777, 1 In at 2.780", "bader_charge_e": 0.2, "gap_on_a_mesh_that_misses_the_band_edges_eV": 1.22}}, {"height_ang": -4.92, "segregation_energy_eV": {"r2SCAN": 0.058}, "r2SCAN": {"neighbours_ang": "1 As at 2.582, 1 As at 2.590, 2 As at 2.648, 1 In at 3.063, 4 In at 3.139, 1 In at 3.211", "bader_charge_e": 0.3, "gap_on_a_mesh_that_misses_the_band_edges_eV": 1.22}}, {"height_ang": -5.16, "segregation_energy_eV": {"r2SCAN": 0.018}, "r2SCAN": {"neighbours_ang": "1 As at 2.484, 2 As at 2.490, 2 In at 2.790, 1 In at 2.795", "bader_charge_e": 0.2, "gap_on_a_mesh_that_misses_the_band_edges_eV": 1.22}}, {"height_ang": 5.47, "segregation_energy_eV": {"r2SCAN": -0.003}, "r2SCAN": {"neighbours_ang": "3 As at 2.489, 3 In at 2.784", "bader_charge_e": 0.2, "gap_on_a_mesh_that_misses_the_band_edges_eV": 1.26}}, {"height_ang": -12.0, "segregation_energy_eV": {"r2SCAN": 0.072}, "r2SCAN": {"neighbours_ang": "1 As at 2.547, 1 As at 2.556, 1 As at 2.582, 1 As at 2.839, 1 In at 2.984, 1 In at 3.022, 1 In at 3.027", "bader_charge_e": 0.3, "gap_on_a_mesh_that_misses_the_band_edges_eV": 1.19}}, {"height_ang": -12.23, "segregation_energy_eV": {"r2SCAN": 0.029}, "r2SCAN": {"neighbours_ang": "2 As at 2.488, 1 As at 2.492, 2 In at 2.795, 1 In at 2.798", "bader_charge_e": 0.2, "gap_on_a_mesh_that_misses_the_band_edges_eV": 1.19}}, {"height_ang": 12.55, "role": "the reference", "stands_at_eV": 0.0, "r2SCAN": {"neighbours_ang": "3 As at 2.490, 3 In at 2.791", "bader_charge_e": 0.2, "gap_on_a_mesh_that_misses_the_band_edges_eV": 1.2}}, {"height_ang": 12.87, "segregation_energy_eV": {"r2SCAN": 0.042}, "r2SCAN": {"neighbours_ang": "3 As at 2.610, 1 As at 2.644, 2 In at 3.118, 1 In at 3.123, 1 In at 3.147, 2 In at 3.152", "bader_charge_e": 0.3, "gap_on_a_mesh_that_misses_the_band_edges_eV": 1.19}}], "clean_fault_r2SCAN": {"energy_mJ_per_m2": 27.8, "expansion_along_the_normal_ang": 0.015, "volume_for_each_site_ang3": 28.82}, "perfect_crystal_r2SCAN": {"space_group": "F-43m (216)", "unstrained_cell_to_which_the_indices_refer": {"a_ang": 6.131, "b_ang": 6.131, "c_ang": 6.131, "alpha": 90.0, "beta": 90.0, "gamma": 90.0}, "bulk_modulus_at_fixed_shape_and_sites_GPa": 59, "unstrained_gap_on_its_own_denser_mesh_eV": 0.04}, "structures_r2SCAN": {"about": "The atoms are those nearest the guest, in Å from it, with z along the fault's normal.", "cell_ang": [[13.006, -7.509, 0.0], [0.0, 15.018, 0.0], [0.0, 0.0, 28.333]], "at_a_height_of_-0.34_ang": ["Cu 0.000 0.000 0.000", "As -2.144 1.239 -0.130", "As 0.001 -2.476 -0.130", "As 2.145 1.238 -0.130", "In -2.279 -1.316 0.842", "In 0.000 2.632 0.842", "In 2.280 -1.317 0.842", "In -2.166 1.252 -2.813", "In 0.001 -2.502 -2.813", "In 2.169 1.252 -2.813", "As -2.179 -1.259 3.480", "As 0.001 2.518 3.480", "As 2.181 -1.259 3.480", "As -2.169 -1.253 -3.680", "As 0.001 2.506 -3.680", "As 2.171 -1.253 -3.680"], "at_the_reference": ["Cu 0.000 0.000 0.000", "As -0.706 2.081 1.167", "As 1.450 -1.653 1.167", "As -0.700 -0.406 -2.355", "In -0.715 2.201 -1.559", "In 1.547 0.892 2.144", "In 1.551 -1.722 -1.558", "As -2.866 -1.655 1.172", "In -2.891 -1.670 -1.485", "In -2.896 0.842 2.076", "In -0.718 -2.930 2.076", "As 3.667 2.117 1.169", "As 1.493 3.373 -2.389", "As 3.669 -0.395 -2.389", "In 3.639 2.100 -1.485"]}, "run_times": ["r²SCAN relaxation of the perfect crystal, in VASP (2 atoms): 139 s on 16 vCPUs (AMD EPYC).", "r²SCAN relaxation of a fault, with single points of it and of the perfect crystal, in VASP, 2 runs (16 to 28 atoms): 176 to 426 s each on 32 vCPUs (AMD EPYC).", "a search of a guest's sites and forms on the learned potential PET-MAD (192 atoms): 171 s on 16 vCPUs (AMD EPYC).", "r²SCAN runs of the wide cell without a guest, in VASP, 2 runs (192 atoms): 702 to 2,440 s each on 32 vCPUs (AMD EPYC).", "r²SCAN relaxation and single point of a guest at one site, in VASP, 20 runs (193 atoms): 2,791 to 23,653 s each on 32 vCPUs (AMD EPYC, Intel Xeon).", "HSE06 single points on r²SCAN's structures, in VASP, 2 runs (193 atoms): 3,115 to 5,289 s each on 32 vCPUs (AMD EPYC).", "PBEsol search for the perfect crystal's volume, in VASP (2 atoms): 15 s on 16 vCPUs (AMD EPYC).", "PBEsol single points on r²SCAN's structures, in VASP, 2 runs (193 atoms): 826 to 1,080 s each on 32 vCPUs (AMD EPYC)."]}